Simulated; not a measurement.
{"reaction": "HfCp2Cl2 + SiH(OSiH3)3 → Hf(Si(OSiH3)3)Cp2Cl + HCl", "site": "SiH(OSiH3)3 stands for a hydride. The surface is silica.", "what": "Exchange. It breaks Hf–Cl and H–Si, and makes Hf–Si and H–Cl.", "abbreviations": {"Cp": "cyclopentadienyl, C5H5"}, "about": "In area-selective deposition, unwanted growth often starts at a few sites or flaws of the surface that should stay bare. This is one first reaction at such a site, of a precursor, a fragment of one, an inhibitor, a co-reactant or a by-product. The second reactant is a small molecule that stands for one site of a surface, and its other groups only cap the bonds that would go on into the solid. It's free in the gas, so it lacks the solid's stiffness, crowding and neighbouring sites, and a cap that bends round and binds can set a value or a trend. Each molecule is taken as a monomer, though some dimerise, as many of Al's do. The entropies and rates are those of two free molecules, so they don't give a chance of sticking to a surface. The reaction was listed by rule, so the same pair may react faster in another way, and its molecules may never have been made. A complex may be held by a cap, and needn't be the lowest. Formulas show which atoms were joined at the start, and no multiple bonds.", "method": {"program": "PySCF 2.15.1, in Gaussian basis sets with density fitting. Elements beyond Kr have scalar-relativistic core potentials, and lighter ones no relativity.", "search": "The learned potential OrbMol-v2 searched each molecule's shapes, conformers and spins. It sought the path from random guesses with the bonds half made, and by drawing the free molecules together, and followed each saddle down on both sides. Isomers of one complex are taken to interconvert freely.", "structures": "The lowest few forms of each molecule and the lowest path's saddles were relaxed in ωB97X-D3(BJ), in def2-TZVP with def2-SVP on C and H. So were that path's intermediates, and the reactants' complex and the deepest one where the potential binds them by over 34 kJ/mol, in one whole spin. That functional also gave the harmonic vibrations (by finite differences), the dipoles, the Mayer bond orders and the Hirshfeld charges, whose free atoms are spherical, spin-restricted Hartree–Fock ones.", "energies": "Single points on those structures in def2-TZVPD, with no counterpoise correction. ωB97M-V is the main method, and each molecule has the spin that is lowest in it. Open shells are unrestricted, and so is a singlet saddle, pair's complex or molecule with a partly filled d shell, where ωB97X-D3(BJ) finds that lower. Those states were tested for stability only in that functional, from which the others start. The d⁰ molecules of Cr, Ru and Os were tested too, unless a doubt says otherwise, but are taken as open shells only where all four functionals prefer that by 8 kJ/mol or more, since exact exchange favours it. Other singlet molecules are restricted and untested. r²SCAN has no exact exchange, and usually puts barriers too low. Spin–orbit coupling is left out, but for the levels of free O, OH and halogen atoms, which are from separate first-order PBE0 runs in our DFT code.", "thermal_terms": "Ideal gases at 1 bar, of rigid rotors with unscaled harmonic vibrations, each in one conformer. The entropy of modes under about 100 cm⁻¹ is damped by Grimme's formula. All the methods share these terms.", "rates": "Transition-state theory from the free reactants over each saddle, with Eckart's tunnelling. That is in series with their meeting, as hard spheres 5 Å across, and with the products' parting, by detailed balance with such a meeting (or for a single product, with its falling apart at kT/h). They're forward rates, in the limit of high pressure, with any complex in a steady state. An error of 10 kJ/mol changes one eightfold at 300 °C. The shared entropies' error can be tenfold too, and isn't in the spread."}, "known_errors": ["Against measurements on small molecules, ωB97M-V missed three of our five marks. Its reaction enthalpies are off by 7 kJ/mol on average (8%) in 27 cases with no transition metal, which passed, and by 20 (24%) in 14 with one, which missed. Its 16 rates of abstraction are off threefold on average, which passed. Its 12 other rates are off twentyfold, and their changes between like cases by 106%, which missed. The worst are its only two of transition metals: Ti(NMe2)4 with NH3 is ten million times too slow, for no known reason, and Fe(CO)4 with H2, which changes spin, 20,000 times too fast. Its 20 activation energies are off by 7 kJ/mol (42%), which missed. In that order CCSD(T), which lacks that Ti case, is off by 6%, 16%, elevenfold, eightfold and 21%. Four more cases have no calculated rate. Nearly all the rates are of silanes and germanes, and none is of Mo, W, Ru, Rh or Ir, nor of an exchange between centres, a silylation, an addition to an oxo or a transfer of O.", "In 47 random cases with a rate, most of them small, a separate search from other random starts gave one over ten times higher in 1 (2%), by 300,000 times, and over ten times lower in 2.", "DFT refines only the potential's lowest saddle for a stage, unless that fails. ", "No site's model was checked against a measurement on a surface. So a small difference between two sites may be chance."], "molecules": {"HfCp2Cl2": {"spin": "singlet", "reacting_bonds": ["Hf–Cl 2.41 Å, order 1.03"], "charges_e": ["Hf +0.51"], "dipole_D": 4.73, "symmetry_number": 2}, "SiH(OSiH3)3": {"spin": "singlet", "reacting_bonds": ["H–Si 1.47 Å, order 0.97"], "dipole_D": 0.9, "symmetry_number": 3}, "Hf(Si(OSiH3)3)Cp2Cl": {"spin": "singlet", "reacting_bonds": ["Hf–Si 2.66 Å, order 0.85"], "charges_e": ["Hf +0.42"], "dipole_D": 4.59, "symmetry_number": 1}, "HCl": {"spin": "singlet", "reacting_bonds": ["H–Cl 1.28 Å, order 0.99"], "dipole_D": 1.26, "symmetry_number": 1}}, "reaction_enthalpy_at_298_K_kJ_mol": {"ωB97M-V": 150.4, "PW6B95-D3(BJ)": 145.8, "PBE0-D3(BJ)": 140.0, "r²SCAN-D4": 156.9, "range": "16.9 kJ/mol, 11% of their mean size", "signs": "agree"}, "of_which_zero_point_kJ_mol": -7.0, "reaction_entropy_at_298_K_J_mol_K": -47.2, "ωB97M-V_reaction_free_energy_at_1_bar_kJ_mol": {"100 °C": 168.6, "200 °C": 173.9, "300 °C": 179.1, "400 °C": 184.3}, "paths": [{"whole_spin": "singlet", "tries": 200, "path": "The lowest found. A lower one may exist.", "stages": [{"saddle_between": "the reactants' complex and the products' complex, by descents on the potential, whose saddle is like this one", "imaginary_mode_cm-1": "664i", "enthalpy_over_the_free_reactants_at_298_K_kJ_mol": {"ωB97M-V": 197.5, "PW6B95-D3(BJ)": 179.4, "PBE0-D3(BJ)": 175.5, "r²SCAN-D4": 183.4, "range": "22.0 kJ/mol, 12% of their mean size", "signs": "agree"}, "of_which_zero_point_kJ_mol": -5.1, "entropy_at_298_K_J_mol_K": -209.2, "parting": ["Hf–Cl 3.25 Å, order 0.39", "H–Si 1.88 Å, order 0.25"], "forming": ["Hf–Si 2.88 Å, order 0.63", "H–Cl 1.51 Å, order 0.47"], "other_bonds_between_the_two": ["Hf–H 2.24 Å, order 0.17"], "charge_on_the_first_reactants_atoms_e": 0.18, "structure_Å": "Hf 0.00 0.00 0.00; C 2.08 0.19 -1.38; H 2.95 0.65 -0.93; C 1.06 0.87 -2.10; H 1.01 1.95 -2.26; C 0.08 -0.07 -2.48; H -0.83 0.14 -3.04; C 0.49 -1.35 -2.00; H -0.06 -2.28 -2.14; C 1.73 -1.18 -1.33; H 2.32 -1.98 -0.88; C 0.70 -0.66 2.31; H 1.61 -0.21 2.72; C -0.61 -0.14 2.43; H -0.88 0.78 2.93; C -1.49 -1.00 1.72; H -2.57 -0.87 1.62; C -0.72 -2.05 1.16; H -1.11 -2.87 0.55; C 0.63 -1.85 1.53; H 1.47 -2.50 1.28; Cl 0.84 2.13 0.78; Cl -2.67 -1.33 -1.30; Si -2.03 4.37 -1.96; H -0.87 5.29 -2.05; H -2.63 4.21 -3.31; H -3.05 4.94 -1.04; O -1.50 2.92 -1.40; Si -2.19 1.81 -0.41; H -2.10 -0.02 -0.80; O -2.36 2.40 1.11; Si -1.89 3.70 1.99; H -1.07 4.63 1.18; H -1.12 3.24 3.17; H -3.10 4.41 2.46; O -3.72 1.65 -0.98; Si -5.10 0.97 -0.40; H -5.73 0.14 -1.45; H -4.81 0.14 0.80; H -6.04 2.06 -0.01"}], "lowest_complexes_found": [{"what": "the reactants' complex", "enthalpy_over_the_free_reactants_at_298_K_kJ_mol": {"ωB97M-V": -30.1, "PW6B95-D3(BJ)": -33.8, "PBE0-D3(BJ)": -28.3, "r²SCAN-D4": -23.3, "range": "10.5 kJ/mol, 36% of their mean size", "signs": "agree"}, "entropy_at_298_K_J_mol_K": -183.6, "parting": ["Hf–Cl 2.43 Å, order 0.92", "H–Si 1.47 Å, order 0.95"], "forming": ["Hf–Si 4.72 Å, order 0.00", "H–Cl 3.21 Å, order 0.00"], "charge_on_the_first_reactants_atoms_e": 0.11}]}], "rates": {"°C": [100, 200, 300, 400], "log10_rate_constant_cm3_per_molecule_and_s": {"ωB97M-V": [-44.9, -39.0, -35.0, -32.2], "PW6B95-D3(BJ)": [-42.4, -37.0, -33.4, -30.8], "PBE0-D3(BJ)": [-41.8, -36.5, -33.0, -30.5], "r²SCAN-D4": [-42.9, -37.4, -33.7, -31.1], "range": [3.1, 2.5, 2.0, 1.7]}, "ωB97M-V_log10_chance_per_collision": [-35.2, -29.3, -25.4, -22.7], "ωB97M-V_limited_at_300_°C_by": "a saddle", "ωB97M-V_tunnelling_factor_at_the_highest_saddle": [1.3, 1.2, 1.1, 1.1]}, "run_times": ["search over shapes, conformers and spins, with the learned potential OrbMol-v2, 3 runs (2 to 23 atoms): 10 to 182 s each on 4 vCPUs (AMD EPYC).", "ωB97X-D3(BJ) relaxations and vibrations, and single points in four functionals, in PySCF (23 atoms): 2,091 s on 16 vCPUs (AMD EPYC).", "ωB97X-D3(BJ) relaxations and vibrations, and single points in four functionals, in PySCF (17 atoms): 1,118 s on 8 vCPUs (AMD EPYC).", "search over shapes, conformers and spins, with the learned potential OrbMol-v2 (38 atoms): 496 s on 16 vCPUs (AMD EPYC).", "ωB97X-D3(BJ) relaxations and vibrations, and single points in four functionals, in PySCF (38 atoms): 17,231 s on 32 vCPUs (AMD EPYC).", "ωB97X-D3(BJ) relaxations and vibrations, and single points in four functionals, in PySCF (2 atoms): 8 s on 4 vCPUs (AMD EPYC).", "search for a reaction's path, with the learned potential OrbMol-v2, 2 runs (40 atoms): 3,553 to 4,207 s each on 16 vCPUs (AMD EPYC).", "ωB97X-D3(BJ) saddle search and vibrations, and single points in four functionals, in PySCF (40 atoms): 12,360 s on 32 vCPUs (AMD EPYC).", "ωB97X-D3(BJ) relaxation of a complex, its vibrations, and single points in four functionals, in PySCF (40 atoms): 17,308 s on 32 vCPUs (AMD EPYC)."]}